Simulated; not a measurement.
{"material": "C2/m As₂Te₃(100) on Fm-3m CaF₂(111)", "family": "junctions of semiconductors and insulators", "design": {"substrate": "CaF2", "film": "As2Te3", "fit": 1}, "method": "One abrupt interface between two stoichiometric slabs in vacuum, at 0 K, with the film strained to the substrate. Indices are on the axes of each space group's standard setting. Each crystal was relaxed beforehand in r²SCAN+rVV10 in VASP. The learned potential PET-MAD ranked its faces and endings, and with D3 chose the arrangement, and but for magnetic metals and some other magnets set the film's thinning and inner displacements and each slab's far face, which DFT holds as they are. r²SCAN+rVV10 in our DFT code (PAW, 480 eV, dipole correction) relaxed up to 6 Å on each side of the interface, and the same atoms of each slab alone, for up to three pairs of endings. The values are those of the pair with the highest work of separation less the cost of its two cuts, which is the potential's less what the bare slabs gain in DFT. Band edges are those of the unstrained bulk crystals in HSE06, plus any spin–orbit shift from r²SCAN in VASP, lined up by the atoms' potentials in each slab's middle, and followed to the interface along any field there.", "check_against_measurements": {"summary": "The valence offsets were compared with published measurements on 103 pairs, whatever face was measured, and the conduction offsets on 40, many of them derived from measured gaps. They were 0.91 and 0.93 eV off (root mean square). Half of the valence offsets were within 0.38 eV, but 19 missed by over 1 eV, and the worst by 3.9 eV. Sorted afterwards, those with a face that is said to be made neutral by a partly filled plane, or with a warning of a field, did no better than predicting no change, and those with a gap of over 6 eV were about 1.2 eV off. The work and the dipole are unchecked. About a fifth of the library was added after this comparison: most of its magnets, ordered alloys and semimetals, every crystal of over 24 atoms, and those with Pr, Nd or a noble gas.", "properties": {"valence offset": {"bar": "missed, with a mean error in a change of 0.92 eV, against a bar of 0.35 and 1.76 for predicting no change", "least_change_taken_as_resolved": "0.95 eV"}, "conduction offset": {"bar": "missed, with a mean error in a change of 0.70 eV, against a bar of 0.35 and 1.42 for predicting no change", "least_change_taken_as_resolved": "0.95 eV"}}}, "known_limit": "Our DFT code often warns that a k-mesh, which is shifted off Γ, lacks the crystal's symmetry. For 107 bulk crystals with that warning, the HSE06 gaps were within 0.1 eV of VASP's. Its effect on the slabs is untested.", "warnings": ["Spin–orbit coupling may close or invert As₂Te₃'s gap, which these edges don't allow for, so they may be out by a few tenths of an eV.", "Nothing tests how far the two crystals would react in time, or whether this interface could be grown. Other faces, endings or oxygen contents can give very different values."], "substrate": {"formula": "CaF2", "space_group": "Fm-3m", "lattice_lengths_A": [5.427, 5.427, 5.427], "face": "(111)", "cells_in_the_ending": 1, "outer_planes_before_relaxing": "F, Ca at 0.8 Å, F at 1.6 Å", "on_the_relaxed_bare_face": "each element's outermost atom lies at a depth of 0.0 Å for F and 0.8 Å for Ca", "hse06_gap_eV": 9.49, "r2scan_rvv10_gap_without_spin_orbit_coupling_eV": 7.94, "spin_orbit_coupling_included": false, "bare_ionisation_energy_eV": 9.66, "bare_electron_affinity_eV": 0.16}, "film": {"formula": "As2Te3", "space_group": "C2/m", "lattice_lengths_A": [14.653, 4.022, 10.022], "face": "(100)", "cells_in_the_ending": 1, "outer_planes_before_relaxing": "Te, AsTe at 1.3 Å, AsTe at 2.6 Å", "on_the_relaxed_bare_face": "each element's outermost atom lies at a depth of 0.0 Å for Te and 1.2 Å for As", "note": "The lattice lengths are the unstrained crystal's, and the bare levels the strained film's.", "hse06_gap_eV": 0.67, "r2scan_rvv10_gap_without_spin_orbit_coupling_eV": 0.57, "spin_orbit_coupling_included": true, "bare_ionisation_energy_eV": 4.8, "bare_electron_affinity_eV": 4.13}, "fit": "2 cells of As₂Te₃(100) on 6 of CaF₂(111), with [010] along [10-1], in 76.5 Å² and 188 atoms; the film is strained by −0.5% and −4.6% in the plane and +2.1% along its normal", "values": {"valence_offset_eV": 4.78, "conduction_offset_eV": -4.05, "work_of_separation_J_per_m2": 0.18, "shortest_distance_across_A": 3.07, "interface_dipole_eV": -0.08, "alignment": "straddling (type I), with the lower conduction edge in As₂Te₃ and the higher valence edge in As₂Te₃"}, "standard_errors": {}, "definitions": {"valence_offset_eV": "The film's valence edge less the substrate's.", "conduction_offset_eV": "The film's conduction edge less the substrate's.", "work_of_separation_J_per_m2": "The energy to part the interface into two relaxed slabs, with the film still strained.", "shortest_distance_across_A": "The shortest distance between an atom of the substrate and one of the film.", "interface_dipole_eV": "How far joining raises the film's levels against the substrate's, from where a common vacuum level puts them."}, "search": ["the learned potential PET-MAD, with D3's dispersion, relaxed 32 placings, and has a work of separation of 0.24 J/m² for this one", "CaF₂ ends, before relaxing and in one cell of its face, in F, Ca at 0.8 Å, F at 1.6 Å", "As₂Te₃ ends, before relaxing and in one cell of its face, in Te, AsTe at 1.3 Å, AsTe at 2.6 Å"], "other_endings": [], "bonding": "shortest distance across 3.07 Å (Te–F, the film's atom first); contacts within 1.17 times their covalent radii and 0.7 Å of both atoms' shortest: Te–Ca 1.3 per nm² at 3.49 Å", "structure": {"cell_A": [[3.837, 0.0, 0.0], [0.0, 19.94, 0.0], [0.0, 0.0, 64.0]], "symbols": "F Ca F F Ca F F Ca F F Ca F F Ca F F Ca F F Ca F F Ca F F Ca F F Ca F F Ca F F Ca F F Ca F F Ca F F Ca F F Ca F F Ca F F Ca F F Ca F F Ca F F Ca F F Ca F F Ca F F Ca F F Ca F F Ca F F Ca F F Ca F F Ca F F Ca F F Ca F F Ca F F Ca F F Ca F F Ca F F Ca F Te As Te As Te Te As Te As Te Te As Te As Te Te As Te As Te Te As Te As Te Te As Te As Te Te As Te As Te Te As Te As Te Te As Te As Te Te As Te As Te Te As Te As Te Te As Te As Te Te As Te As Te Te As Te As Te Te As Te As Te Te As Te As Te", "substrate_atoms": 108, "positions_from_the_learned_potential_A": [[0.0, 0.0, 7.64], [1.92, 1.11, 8.44], [0.0, 2.22, 9.24], [1.92, 1.11, 10.78], [3.83, 2.21, 11.56], [0.0, 19.94, 12.35], [0.0, 2.22, 13.92], [0.0, 0.0, 14.7], [1.92, 1.11, 15.49], [0.0, 0.0, 17.05], [1.92, 1.11, 17.84], [0.0, 2.22, 18.62], [1.92, 1.12, 20.21], [3.84, 2.22, 20.97], [3.84, 0.0, 21.76], [0.0, 2.22, 23.35], [0.0, 19.91, 24.05], [1.92, 1.02, 24.89], [1.92, 3.33, 7.64], [0.0, 4.43, 8.44], [1.92, 5.54, 9.24], [0.0, 4.43, 10.78], [1.92, 5.54, 11.56], [1.92, 3.32, 12.35], [1.92, 5.54, 13.92], [1.92, 3.32, 14.7], [0.0, 4.43, 15.49], [1.92, 3.32, 17.05], [3.84, 4.43, 17.84], [1.92, 5.54, 18.62], [3.84, 4.44, 20.21], [1.92, 5.54, 20.97], [1.92, 3.33, 21.79], [1.92, 5.55, 23.35], [1.92, 3.33, 24.1], [3.84, 4.45, 24.96], [0.0, 6.65, 7.64], [1.92, 7.75, 8.44], [0.0, 8.86, 9.24], [1.92, 7.75, 10.78], [3.83, 8.86, 11.56], [0.0, 6.64, 12.35], [0.0, 8.86, 13.92], [3.84, 6.65, 14.7], [1.92, 7.75, 15.49], [3.84, 6.65, 17.05], [1.92, 7.75, 17.84], [0.0, 8.86, 18.62], [1.92, 7.76, 20.21], [3.84, 8.86, 20.96], [3.84, 6.65, 21.8], [3.84, 8.87, 23.34], [3.83, 6.65, 24.12], [1.92, 7.78, 24.98], [1.92, 9.97, 7.64], [0.0, 11.08, 8.44], [1.92, 12.19, 9.24], [0.0, 11.08, 10.78], [1.92, 12.18, 11.56], [1.92, 9.97, 12.35], [1.92, 12.19, 13.92], [1.92, 9.97, 14.7], [0.0, 11.08, 15.49], [1.92, 9.97, 17.05], [3.84, 11.08, 17.84], [1.92, 12.19, 18.62], [3.84, 11.07, 20.21], [1.92, 12.18, 20.96], [1.92, 9.97, 21.79], [1.92, 12.18, 23.35], [1.92, 9.95, 24.1], [3.83, 11.07, 25.01], [0.0, 13.3, 7.64], [1.92, 14.4, 8.44], [0.0, 15.51, 9.24], [1.92, 14.4, 10.78], [3.83, 15.51, 11.56], [0.0, 13.29, 12.35], [0.0, 15.51, 13.92], [3.84, 13.29, 14.7], [1.92, 14.4, 15.49], [3.84, 13.29, 17.05], [1.92, 14.4, 17.84], [0.0, 15.51, 18.62], [1.92, 14.39, 20.21], [3.84, 15.51, 20.96], [3.84, 13.28, 21.79], [0.0, 15.51, 23.32], [0.0, 13.31, 24.07], [1.92, 14.43, 24.93], [1.92, 16.62, 7.64], [0.0, 17.72, 8.44], [1.92, 18.83, 9.24], [0.0, 17.72, 10.78], [1.92, 18.83, 11.56], [1.92, 16.61, 12.35], [1.92, 18.83, 13.92], [1.92, 16.62, 14.7], [0.0, 17.72, 15.49], [1.92, 16.62, 17.05], [3.84, 17.72, 17.84], [1.92, 18.83, 18.62], [3.84, 17.72, 20.2], [1.92, 18.83, 20.95], [1.92, 16.6, 21.76], [1.92, 18.8, 23.29], [1.92, 16.62, 24.08], [0.0, 17.73, 24.95], [1.87, 4.8, 56.36], [3.8, 3.35, 55.16], [3.79, 8.12, 54.86], [1.87, 6.37, 53.77], [1.87, 1.12, 53.4], [3.79, 4.45, 52.78], [3.79, 9.22, 52.36], [1.87, 7.47, 51.26], [1.88, 2.3, 51.05], [3.79, 0.9, 49.8], [3.8, 5.17, 48.8], [1.88, 3.77, 47.55], [1.88, 8.57, 47.36], [3.79, 6.86, 46.26], [3.8, 1.67, 45.95], [1.87, 4.97, 45.2], [1.88, 9.76, 44.88], [3.79, 8.05, 43.78], [3.79, 2.89, 43.59], [1.88, 1.48, 42.34], [1.88, 5.76, 41.35], [3.8, 4.35, 40.09], [3.79, 9.16, 39.9], [1.88, 7.44, 38.8], [1.88, 2.26, 38.49], [3.79, 5.56, 37.74], [3.8, 0.38, 37.42], [1.88, 8.64, 36.32], [1.88, 3.48, 36.14], [3.79, 2.07, 34.88], [3.8, 6.35, 33.89], [1.88, 4.88, 32.7], [1.88, 9.68, 32.47], [3.79, 7.96, 31.35], [3.8, 2.78, 31.0], [1.88, 6.09, 30.36], [1.88, 0.88, 29.96], [3.79, 9.02, 28.83], [3.79, 3.98, 28.63], [1.87, 2.54, 27.46], [1.87, 14.77, 56.36], [3.8, 13.32, 55.16], [3.79, 18.09, 54.86], [1.87, 16.34, 53.77], [1.87, 11.09, 53.4], [3.79, 14.42, 52.78], [3.79, 19.18, 52.36], [1.87, 17.44, 51.26], [1.88, 12.27, 51.05], [3.79, 10.86, 49.8], [3.8, 15.14, 48.8], [1.88, 13.74, 47.55], [1.88, 18.54, 47.36], [3.79, 16.83, 46.26], [3.8, 11.64, 45.95], [1.87, 14.94, 45.2], [1.88, 19.73, 44.88], [3.79, 18.02, 43.78], [3.79, 12.86, 43.59], [1.88, 11.45, 42.34], [1.88, 15.73, 41.35], [3.8, 14.32, 40.09], [3.79, 19.13, 39.9], [1.88, 17.41, 38.8], [1.88, 12.23, 38.49], [3.79, 15.53, 37.74], [3.8, 10.35, 37.42], [1.88, 18.61, 36.32], [1.88, 13.45, 36.14], [3.79, 12.04, 34.88], [3.8, 16.32, 33.89], [1.88, 14.88, 32.67], [1.87, 19.65, 32.43], [3.79, 17.94, 31.28], [3.8, 12.7, 30.89], [1.87, 16.04, 30.3], [1.87, 10.76, 29.92], [3.79, 19.09, 28.82], [3.78, 13.72, 28.45], [1.86, 12.2, 27.38]], "relaxed_positions_A": [[0.0, 0.0, 7.64], [1.92, 1.11, 8.44], [0.0, 2.22, 9.24], [1.92, 1.11, 10.78], [3.83, 2.21, 11.56], [0.0, 19.94, 12.35], [0.0, 2.22, 13.92], [0.0, 0.0, 14.7], [1.92, 1.11, 15.49], [0.0, 0.0, 17.05], [1.92, 1.11, 17.84], [0.0, 2.22, 18.62], [1.92, 1.11, 20.18], [3.84, 2.22, 20.97], [3.84, 0.0, 21.74], [0.0, 2.22, 23.3], [0.0, 19.91, 24.05], [1.92, 1.03, 24.8], [1.92, 3.33, 7.64], [0.0, 4.43, 8.44], [1.92, 5.54, 9.24], [0.0, 4.43, 10.78], [1.92, 5.54, 11.56], [1.92, 3.32, 12.35], [1.92, 5.54, 13.92], [1.92, 3.32, 14.7], [0.0, 4.43, 15.49], [1.92, 3.32, 17.05], [3.84, 4.43, 17.84], [1.92, 5.54, 18.62], [3.84, 4.43, 20.18], [1.92, 5.54, 20.97], [1.92, 3.33, 21.75], [1.92, 5.55, 23.3], [1.92, 3.33, 24.09], [3.83, 4.45, 24.88], [0.0, 6.65, 7.64], [1.92, 7.75, 8.44], [0.0, 8.86, 9.24], [1.92, 7.75, 10.78], [3.83, 8.86, 11.56], [0.0, 6.64, 12.35], [0.0, 8.86, 13.92], [3.84, 6.65, 14.7], [1.92, 7.75, 15.49], [3.84, 6.65, 17.05], [1.92, 7.75, 17.84], [0.0, 8.86, 18.62], [1.92, 7.76, 20.19], [3.84, 8.86, 20.97], [3.84, 6.65, 21.76], [3.84, 8.86, 23.3], [3.84, 6.65, 24.1], [1.92, 7.76, 24.9], [1.92, 9.97, 7.64], [0.0, 11.08, 8.44], [1.92, 12.19, 9.24], [0.0, 11.08, 10.78], [1.92, 12.18, 11.56], [1.92, 9.97, 12.35], [1.92, 12.19, 13.92], [1.92, 9.97, 14.7], [0.0, 11.08, 15.49], [1.92, 9.97, 17.05], [3.84, 11.08, 17.84], [1.92, 12.19, 18.62], [3.84, 11.07, 20.19], [1.92, 12.18, 20.97], [1.92, 9.97, 21.76], [1.92, 12.18, 23.31], [1.92, 9.96, 24.09], [3.83, 11.06, 24.89], [0.0, 13.3, 7.64], [1.92, 14.4, 8.44], [0.0, 15.51, 9.24], [1.92, 14.4, 10.78], [3.83, 15.51, 11.56], [0.0, 13.29, 12.35], [0.0, 15.51, 13.92], [3.84, 13.29, 14.7], [1.92, 14.4, 15.49], [3.84, 13.29, 17.05], [1.92, 14.4, 17.84], [0.0, 15.51, 18.62], [1.92, 14.39, 20.18], [3.84, 15.5, 20.96], [3.84, 13.29, 21.76], [0.0, 15.51, 23.28], [0.0, 13.3, 24.08], [1.92, 14.44, 24.85], [1.92, 16.62, 7.64], [0.0, 17.72, 8.44], [1.92, 18.83, 9.24], [0.0, 17.72, 10.78], [1.92, 18.83, 11.56], [1.92, 16.61, 12.35], [1.92, 18.83, 13.92], [1.92, 16.62, 14.7], [0.0, 17.72, 15.49], [1.92, 16.62, 17.05], [3.84, 17.72, 17.84], [1.92, 18.83, 18.62], [3.84, 17.72, 20.18], [1.92, 18.83, 20.95], [1.92, 16.6, 21.73], [1.92, 18.8, 23.26], [1.92, 16.62, 24.07], [0.0, 17.72, 24.87], [1.87, 4.86, 56.33], [3.8, 3.41, 55.13], [3.78, 8.18, 54.83], [1.86, 6.44, 53.73], [1.87, 1.18, 53.36], [3.79, 4.52, 52.74], [3.79, 9.28, 52.33], [1.86, 7.54, 51.23], [1.87, 2.36, 51.02], [3.79, 0.96, 49.76], [3.8, 5.23, 48.77], [1.88, 3.83, 47.51], [1.87, 8.63, 47.32], [3.79, 6.92, 46.23], [3.79, 1.74, 45.91], [1.87, 5.03, 45.16], [1.88, 9.82, 44.84], [3.79, 8.11, 43.75], [3.79, 2.95, 43.56], [1.87, 1.55, 42.31], [1.88, 5.82, 41.31], [3.8, 4.42, 40.06], [3.79, 9.22, 39.87], [1.87, 7.51, 38.77], [1.88, 2.32, 38.46], [3.79, 5.62, 37.71], [3.8, 0.44, 37.39], [1.87, 8.7, 36.29], [1.87, 3.54, 36.1], [3.79, 2.13, 34.85], [3.8, 6.41, 33.86], [1.88, 4.93, 32.68], [1.88, 9.68, 32.45], [3.79, 7.96, 31.34], [3.8, 2.77, 31.03], [1.88, 6.1, 30.32], [1.88, 0.87, 29.98], [3.79, 9.08, 28.82], [3.8, 3.96, 28.68], [1.88, 2.52, 27.49], [1.87, 14.83, 56.33], [3.8, 13.38, 55.13], [3.78, 18.15, 54.83], [1.86, 16.4, 53.73], [1.87, 11.15, 53.36], [3.79, 14.48, 52.74], [3.79, 19.25, 52.33], [1.86, 17.51, 51.23], [1.87, 12.33, 51.02], [3.79, 10.93, 49.76], [3.8, 15.2, 48.77], [1.88, 13.8, 47.51], [1.87, 18.6, 47.32], [3.79, 16.89, 46.23], [3.79, 11.7, 45.91], [1.87, 15.0, 45.16], [1.88, 19.79, 44.84], [3.79, 18.08, 43.75], [3.79, 12.92, 43.56], [1.87, 11.51, 42.31], [1.88, 15.79, 41.31], [3.8, 14.39, 40.06], [3.79, 19.19, 39.87], [1.87, 17.48, 38.77], [1.88, 12.29, 38.46], [3.79, 15.59, 37.71], [3.8, 10.41, 37.39], [1.87, 18.67, 36.29], [1.87, 13.51, 36.1], [3.79, 12.1, 34.85], [3.8, 16.38, 33.86], [1.88, 14.91, 32.65], [1.88, 19.64, 32.43], [3.8, 17.93, 31.3], [3.79, 12.7, 30.93], [1.88, 16.05, 30.28], [1.88, 10.78, 29.95], [3.8, 19.11, 28.83], [3.8, 13.75, 28.53], [1.88, 12.25, 27.41]], "largest_force_eV_per_A": 0.045}, "run_times": ["structure search with the learned potential PET-MAD and D3 (188 atoms): 438 s on 16 vCPUs (AMD EPYC).", "r²SCAN+rVV10 potentials and edges of a bulk crystal in our DFT code, 2 runs (3 to 10 atoms): 6 to 9 s each on 16 vCPUs (AMD EPYC, Intel Xeon).", "HSE06 band edges of a bulk crystal in our DFT code, 2 runs (3 to 10 atoms): 5 to 19 s each on 16 vCPUs (AMD EPYC, Intel Xeon).", "r²SCAN+rVV10 relaxation of a slab in our DFT code, 3 runs (80 to 188 atoms): 131 to 2,100 s each on 16 vCPUs (AMD EPYC).", "r²SCAN+rVV10 single point of a slab in our DFT code, 3 runs (80 to 188 atoms): 80 to 650 s each on 16 vCPUs (AMD EPYC, Intel Xeon)."]}